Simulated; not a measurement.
{"material": "P4/nmm BiOBr(001) on P4₂/nmc HfO₂(001)", "family": "junctions of semiconductors and insulators", "design": {"substrate": "HfO2 P4_2/nmc", "film": "BiOBr", "fit": 1}, "method": "One abrupt interface between two stoichiometric slabs in vacuum, at 0 K, with the film strained to the substrate. Indices are on the axes of each space group's standard setting. Each crystal was relaxed beforehand in r²SCAN+rVV10 in VASP. The learned potential PET-MAD ranked its faces and endings, and with D3 chose the arrangement, and but for magnetic metals and some other magnets set the film's thinning and inner displacements and each slab's far face, which DFT holds as they are. r²SCAN+rVV10 in our DFT code (PAW, 480 eV, dipole correction) relaxed up to 6 Å on each side of the interface, and the same atoms of each slab alone, for up to three pairs of endings. The values are those of the pair with the highest work of separation less the cost of its two cuts, which is the potential's less what the bare slabs gain in DFT. Band edges are those of the unstrained bulk crystals in HSE06, plus any spin–orbit shift, lined up by the atoms' potentials in each slab's middle, and followed to the interface along any field there. The spin–orbit shifts of BiOBr are HSE06's own, on that build. They're how far the whole zone's edges move, against the mean potential, when the coupling is turned on. The spin–orbit shifts of HfO₂ are from r²SCAN in VASP.", "check_against_measurements": {"summary": "The valence offsets were compared with published measurements on 103 pairs, whatever face was measured, and the conduction offsets on 40, many of them derived from measured gaps. They were 0.91 and 0.93 eV off (root mean square). Half of the valence offsets were within 0.38 eV, but 19 missed by over 1 eV, and the worst by 3.9 eV. Sorted afterwards, those with a face that is said to be made neutral by a partly filled plane, or with a warning of a field, did no better than predicting no change, and those with a gap of over 6 eV were about 1.2 eV off. The work and the dipole are unchecked. About a fifth of the library was added after this comparison: most of its magnets, ordered alloys and semimetals, every crystal of over 24 atoms, and those with Pr, Nd or a noble gas.", "properties": {"valence offset": {"bar": "missed, with a mean error in a change of 0.92 eV, against a bar of 0.35 and 1.76 for predicting no change", "least_change_taken_as_resolved": "0.95 eV"}, "conduction offset": {"bar": "missed, with a mean error in a change of 0.70 eV, against a bar of 0.35 and 1.42 for predicting no change", "least_change_taken_as_resolved": "0.95 eV"}}}, "warnings": ["Nothing tests how far the two crystals would react in time, or whether this interface could be grown. Other faces, endings or oxygen contents can give very different values."], "caution": "Some of these results are doubtful; see the notes after them.", "substrate": {"formula": "HfO2", "space_group": "P4_2/nmc", "lattice_lengths_A": [3.564, 3.564, 5.152], "face": "(001)", "cells_in_the_ending": 1, "outer_planes_before_relaxing": "O, Hf at 1.0 Å, O at 2.1 Å, O at 2.6 Å", "on_the_relaxed_bare_face": "each element's outermost atom lies at a depth of 0.0 Å for O and 0.9 Å for Hf", "hse06_gap_eV": 6.3, "r2scan_rvv10_gap_without_spin_orbit_coupling_eV": 5.16, "spin_orbit_coupling_included": true, "bare_ionisation_energy_eV": 9.08, "bare_electron_affinity_eV": 2.77}, "film": {"formula": "BiOBr", "space_group": "P4/nmm", "lattice_lengths_A": [3.926, 3.926, 8.146], "face": "(001)", "cells_in_the_ending": 1, "outer_planes_before_relaxing": "Br, Bi at 1.5 Å, O₂ at 2.8 Å", "on_the_relaxed_bare_face": "each element's outermost atom lies at a depth of 0.0 Å for Br, 1.6 Å for Bi and 2.8 Å for O", "note": "The lattice lengths are the unstrained crystal's, and the bare levels the strained film's.", "hse06_gap_eV": 2.68, "r2scan_rvv10_gap_without_spin_orbit_coupling_eV": 2.52, "spin_orbit_coupling_included": true, "bare_ionisation_energy_eV": 7.87, "bare_electron_affinity_eV": 5.19}, "fit": "4 cells of BiOBr(001) on 5 of HfO₂(001), with [010] along [120], in 63.5 Å² and 177 atoms; the film is strained by +1.5% and +1.5% in the plane and −1.7% along its normal", "values": {"valence_offset_eV": 1.2, "conduction_offset_eV": -2.43, "work_of_separation_J_per_m2": 0.23, "shortest_distance_across_A": 3.04, "interface_dipole_eV": -0.0, "alignment": "straddling (type I), with the lower conduction edge in BiOBr and the higher valence edge in BiOBr"}, "standard_errors": {}, "definitions": {"valence_offset_eV": "The film's valence edge less the substrate's.", "conduction_offset_eV": "The film's conduction edge less the substrate's.", "work_of_separation_J_per_m2": "The energy to part the interface into two relaxed slabs, with the film still strained.", "shortest_distance_across_A": "The shortest distance between an atom of the substrate and one of the film.", "interface_dipole_eV": "How far joining raises the film's levels against the substrate's, from where a common vacuum level puts them."}, "search": ["the learned potential PET-MAD, with D3's dispersion, relaxed 32 placings, and has a work of separation of 0.19 J/m² for this one", "HfO₂ ends, before relaxing and in one cell of its face, in O, Hf at 1.0 Å, O at 2.1 Å, O at 2.6 Å", "BiOBr ends, before relaxing and in one cell of its face, in Br, Bi at 1.5 Å, O₂ at 2.8 Å"], "other_endings": [], "bonding": "shortest distance across 3.04 Å (Br–O, the film's atom first); contacts within 1.17 times their covalent radii and 0.7 Å of both atoms' shortest: none", "structure": {"cell_A": [[3.564, 7.128, 0.0], [-7.128, 3.564, 0.0], [0.0, 0.0, 56.0]], "symbols": "O Hf O O Hf O O Hf O O Hf O O Hf O O Hf O O Hf O O Hf O O Hf O O Hf O O Hf O O Hf O O Hf O O Hf O O Hf O O Hf O O Hf O O Hf O O Hf O O Hf O O Hf O O Hf O O Hf O O Hf O O Hf O O Hf O O Hf O O Hf O O Hf O O Hf O O Hf O O Hf O O Hf O O Hf O O Hf O Br Bi O O Bi Br Br Bi O O Bi Br Br Bi O O Bi Br Br Bi O O Bi Br Br Bi O O Bi Br Br Bi O O Bi Br Br Bi O O Bi Br Br Bi O O Bi Br Br Bi O O Bi Br Br Bi O O Bi Br Br Bi O O Bi Br Br Bi O O Bi Br", "substrate_atoms": 105, "positions_from_the_learned_potential_A": [[-1.81, 3.57, 7.11], [-1.8, 5.35, 8.06], [-3.59, 5.36, 8.99], [-1.8, 3.57, 9.72], [-3.59, 3.56, 10.69], [-3.57, 5.35, 11.69], [-1.78, 3.56, 12.29], [-1.78, 5.35, 13.3], [-3.56, 5.35, 14.34], [-1.78, 3.56, 14.84], [-3.56, 3.56, 15.88], [-3.56, 5.35, 16.92], [-1.78, 3.56, 17.42], [-1.78, 5.35, 18.46], [-3.56, 5.36, 19.46], [-1.78, 3.56, 20.08], [-3.57, 3.55, 21.06], [-3.53, 5.33, 22.02], [-1.68, 3.53, 22.79], [-1.63, 5.33, 23.69], [-3.41, 5.31, 24.6], [-1.81, 7.14, 7.11], [-1.8, 8.92, 8.06], [-3.59, 8.92, 8.99], [-1.8, 7.14, 9.72], [-3.59, 7.13, 10.69], [-3.57, 8.91, 11.69], [-1.78, 7.13, 12.29], [-1.78, 8.91, 13.3], [-3.56, 8.91, 14.34], [-1.78, 7.13, 14.84], [-3.56, 7.13, 15.88], [-3.56, 8.91, 16.92], [-1.78, 7.13, 17.42], [-1.78, 8.91, 18.46], [-3.56, 8.92, 19.46], [-1.78, 7.13, 20.07], [-3.57, 7.12, 21.06], [-3.55, 8.91, 22.03], [-1.71, 7.12, 22.78], [-1.66, 8.9, 23.72], [-3.48, 8.87, 24.63], [-5.37, 3.57, 7.11], [-5.37, 5.35, 8.06], [-0.02, 1.79, 8.99], [-5.37, 3.57, 9.72], [3.54, 7.13, 10.69], [-0.0, 1.78, 11.69], [-5.34, 3.56, 12.29], [-5.35, 5.35, 13.3], [0.0, 1.78, 14.34], [-5.35, 3.56, 14.84], [0.0, 0.0, 15.88], [0.0, 1.78, 16.92], [-5.35, 3.56, 17.42], [-5.35, 5.35, 18.46], [-0.0, 1.79, 19.48], [-5.35, 3.57, 20.07], [3.56, 7.13, 21.07], [0.07, 1.77, 22.05], [-5.28, 3.55, 22.78], [-5.21, 5.33, 23.7], [0.14, 1.76, 24.69], [1.76, 3.57, 7.11], [1.76, 5.35, 8.06], [-0.02, 5.36, 8.99], [1.76, 3.57, 9.72], [-0.02, 3.56, 10.69], [-0.0, 5.35, 11.69], [-5.34, 7.13, 12.29], [1.78, 5.35, 13.3], [-0.0, 5.35, 14.34], [1.78, 3.56, 14.84], [0.0, 3.56, 15.88], [-0.0, 5.35, 16.92], [1.78, 3.56, 17.42], [1.78, 5.35, 18.46], [0.0, 5.35, 19.47], [1.78, 3.57, 20.07], [-0.0, 3.54, 21.07], [0.04, 5.34, 22.04], [-5.27, 7.12, 22.77], [1.89, 5.35, 23.68], [0.13, 5.37, 24.66], [1.76, 7.14, 7.11], [-1.8, 1.79, 8.06], [-0.02, 8.92, 8.99], [1.76, 7.14, 9.72], [-0.02, 7.13, 10.69], [-0.0, 8.91, 11.69], [1.78, 7.13, 12.29], [-1.78, 1.78, 13.3], [-3.56, 1.78, 14.34], [1.78, 7.13, 14.84], [0.0, 7.13, 15.88], [-3.56, 1.78, 16.92], [1.78, 7.13, 17.42], [-1.78, 1.78, 18.46], [-3.56, 1.79, 19.47], [1.78, 7.14, 20.07], [-0.01, 7.13, 21.06], [0.01, 8.9, 22.04], [1.85, 7.15, 22.78], [-1.64, 1.77, 23.77], [-3.45, 1.81, 24.66], [-1.46, 6.55, 48.89], [-2.37, 9.22, 47.33], [-3.25, 7.44, 46.11], [-0.58, 8.33, 46.11], [-1.48, 6.55, 44.89], [-2.36, 9.22, 43.38], [-1.47, 6.54, 40.85], [-2.36, 9.22, 39.34], [-3.25, 7.43, 38.11], [-0.58, 8.33, 38.11], [-1.47, 6.55, 36.89], [-2.36, 9.22, 35.37], [-1.47, 6.54, 32.85], [-2.37, 9.23, 31.33], [-3.25, 7.45, 30.11], [-0.56, 8.32, 30.12], [-1.47, 6.54, 28.91], [-2.25, 9.24, 27.39], [-3.25, 2.99, 48.89], [-4.15, 5.66, 47.33], [-5.03, 3.88, 46.11], [-2.36, 4.77, 46.11], [-3.26, 2.99, 44.89], [-4.14, 5.65, 43.38], [-3.25, 2.98, 40.85], [-4.14, 5.65, 39.34], [-5.03, 3.87, 38.11], [-2.36, 4.76, 38.11], [-3.25, 2.98, 36.89], [-4.14, 5.65, 35.37], [-3.25, 2.98, 32.85], [-4.15, 5.66, 31.33], [-5.03, 3.88, 30.13], [-2.36, 4.78, 30.12], [-3.26, 2.98, 28.89], [-4.21, 5.7, 27.44], [2.1, 4.77, 48.89], [1.2, 7.44, 47.33], [0.31, 5.66, 46.11], [2.98, 6.55, 46.11], [2.09, 4.77, 44.89], [1.21, 7.43, 43.38], [2.1, 4.76, 40.85], [1.2, 7.43, 39.34], [0.31, 5.65, 38.11], [2.99, 6.54, 38.11], [2.09, 4.76, 36.89], [1.21, 7.43, 35.37], [2.1, 4.76, 32.85], [1.2, 7.45, 31.34], [0.31, 5.66, 30.11], [2.99, 6.54, 30.11], [2.09, 4.77, 28.89], [1.3, 7.41, 27.29], [0.32, 1.2, 48.89], [-0.58, 3.87, 47.33], [-1.47, 2.09, 46.11], [1.2, 2.98, 46.11], [0.31, 1.21, 44.89], [-0.58, 3.87, 43.38], [0.31, 1.2, 40.85], [-0.58, 3.87, 39.34], [-1.47, 2.09, 38.11], [1.21, 2.98, 38.11], [0.31, 1.2, 36.89], [-0.58, 3.87, 35.37], [0.31, 1.2, 32.85], [-0.58, 3.88, 31.34], [-1.47, 2.09, 30.12], [1.19, 3.0, 30.12], [0.3, 1.22, 28.88], [-0.66, 3.86, 27.35]], "relaxed_positions_A": [[-1.81, 3.57, 7.11], [-1.8, 5.35, 8.06], [-3.59, 5.36, 8.99], [-1.8, 3.57, 9.72], [-3.59, 3.56, 10.69], [-3.57, 5.35, 11.69], [-1.78, 3.56, 12.29], [-1.78, 5.35, 13.3], [-3.56, 5.35, 14.34], [-1.78, 3.56, 14.84], [-3.56, 3.56, 15.88], [-3.56, 5.35, 16.92], [-1.78, 3.56, 17.42], [-1.78, 5.35, 18.46], [-3.56, 5.35, 19.46], [-1.78, 3.56, 20.06], [-3.57, 3.55, 21.05], [-3.5, 5.33, 22.02], [-1.68, 3.54, 22.76], [-1.66, 5.34, 23.66], [-3.43, 5.31, 24.59], [-1.81, 7.14, 7.11], [-1.8, 8.92, 8.06], [-3.59, 8.92, 8.99], [-1.8, 7.14, 9.72], [-3.59, 7.13, 10.69], [-3.57, 8.91, 11.69], [-1.78, 7.13, 12.29], [-1.78, 8.91, 13.3], [-3.56, 8.91, 14.34], [-1.78, 7.13, 14.84], [-3.56, 7.13, 15.88], [-3.56, 8.91, 16.92], [-1.78, 7.13, 17.42], [-1.78, 8.91, 18.46], [-3.56, 8.91, 19.47], [-1.78, 7.13, 20.06], [-3.57, 7.12, 21.06], [-3.54, 8.91, 22.02], [-1.7, 7.13, 22.75], [-1.67, 8.9, 23.7], [-3.49, 8.87, 24.6], [-5.37, 3.57, 7.11], [-5.37, 5.35, 8.06], [-0.02, 1.79, 8.99], [-5.37, 3.57, 9.72], [3.54, 7.13, 10.69], [-0.0, 1.78, 11.69], [-5.34, 3.56, 12.29], [-5.35, 5.35, 13.3], [0.0, 1.78, 14.34], [-5.35, 3.56, 14.84], [0.0, 0.0, 15.88], [0.0, 1.78, 16.92], [-5.35, 3.56, 17.42], [-5.35, 5.35, 18.46], [-0.0, 1.79, 19.47], [-5.34, 3.56, 20.06], [3.56, 7.12, 21.06], [0.07, 1.77, 22.04], [-5.27, 3.55, 22.76], [-5.23, 5.33, 23.69], [0.12, 1.75, 24.65], [1.76, 3.57, 7.11], [1.76, 5.35, 8.06], [-0.02, 5.36, 8.99], [1.76, 3.57, 9.72], [-0.02, 3.56, 10.69], [-0.0, 5.35, 11.69], [-5.34, 7.13, 12.29], [1.78, 5.35, 13.3], [0.0, 5.35, 14.34], [1.78, 3.56, 14.84], [0.0, 3.56, 15.88], [0.0, 5.35, 16.92], [1.78, 3.56, 17.42], [1.78, 5.35, 18.46], [0.0, 5.35, 19.47], [1.79, 3.56, 20.06], [0.0, 3.55, 21.06], [0.06, 5.34, 22.02], [-5.27, 7.11, 22.75], [1.88, 5.34, 23.67], [0.1, 5.37, 24.62], [1.76, 7.14, 7.11], [-1.8, 1.79, 8.06], [-0.02, 8.92, 8.99], [1.76, 7.14, 9.72], [-0.02, 7.13, 10.69], [-0.0, 8.91, 11.69], [1.78, 7.13, 12.29], [-1.78, 1.78, 13.3], [-3.56, 1.78, 14.34], [1.78, 7.13, 14.84], [0.0, 7.13, 15.88], [-3.56, 1.78, 16.92], [1.78, 7.13, 17.42], [-1.78, 1.78, 18.46], [-3.56, 1.78, 19.47], [1.79, 7.13, 20.06], [-0.0, 7.13, 21.06], [0.04, 8.91, 22.04], [1.86, 7.14, 22.76], [-1.66, 1.77, 23.72], [-3.47, 1.81, 24.63], [-1.47, 6.56, 48.96], [-2.37, 9.23, 47.4], [-3.26, 7.45, 46.19], [-0.58, 8.34, 46.18], [-1.48, 6.57, 44.96], [-2.36, 9.23, 43.45], [-1.47, 6.56, 40.93], [-2.36, 9.23, 39.41], [-3.25, 7.45, 38.19], [-0.58, 8.34, 38.19], [-1.47, 6.56, 36.96], [-2.36, 9.23, 35.45], [-1.47, 6.56, 32.92], [-2.37, 9.23, 31.4], [-3.25, 7.45, 30.18], [-0.57, 8.33, 30.19], [-1.47, 6.55, 28.98], [-2.28, 9.25, 27.46], [-3.25, 3.0, 48.96], [-4.15, 5.67, 47.4], [-5.04, 3.89, 46.19], [-2.37, 4.78, 46.18], [-3.26, 3.0, 44.96], [-4.14, 5.67, 43.45], [-3.25, 2.99, 40.93], [-4.15, 5.67, 39.41], [-5.04, 3.88, 38.19], [-2.36, 4.78, 38.19], [-3.26, 3.0, 36.96], [-4.14, 5.67, 35.45], [-3.25, 2.99, 32.92], [-4.14, 5.66, 31.4], [-5.03, 3.88, 30.2], [-2.36, 4.78, 30.19], [-3.26, 2.99, 28.97], [-4.21, 5.7, 27.5], [2.1, 4.78, 48.96], [1.19, 7.45, 47.4], [0.31, 5.67, 46.19], [2.98, 6.56, 46.18], [2.09, 4.78, 44.96], [1.2, 7.45, 43.45], [2.09, 4.77, 40.93], [1.2, 7.45, 39.41], [0.31, 5.67, 38.19], [2.98, 6.56, 38.19], [2.09, 4.78, 36.96], [1.2, 7.45, 35.45], [2.09, 4.77, 32.92], [1.2, 7.45, 31.41], [0.31, 5.66, 30.18], [2.99, 6.55, 30.19], [2.09, 4.78, 28.98], [1.26, 7.41, 27.39], [0.31, 1.22, 48.96], [-0.59, 3.89, 47.4], [-1.47, 2.11, 46.19], [1.2, 3.0, 46.18], [0.3, 1.22, 44.96], [-0.58, 3.88, 43.45], [0.31, 1.21, 40.93], [-0.58, 3.88, 39.41], [-1.47, 2.1, 38.19], [1.2, 2.99, 38.19], [0.31, 1.21, 36.96], [-0.58, 3.88, 35.45], [0.31, 1.21, 32.92], [-0.58, 3.88, 31.41], [-1.48, 2.1, 30.19], [1.19, 3.0, 30.19], [0.3, 1.22, 28.96], [-0.64, 3.86, 27.42]], "largest_force_eV_per_A": 0.031}, "notes_on_the_results": {"warnings": ["The comparison with measurements had no search of the whole zone, and took every spin–orbit shift from r²SCAN, so it doesn't test how the edges of BiOBr are found here."]}, "run_times": ["structure search with the learned potential PET-MAD and D3 (177 atoms): 313 s on 16 vCPUs (Intel Xeon).", "r²SCAN+rVV10 potentials and edges of a bulk crystal in our DFT code, 2 runs (6 atoms): 4 to 6 s each on 16 vCPUs (AMD EPYC).", "HSE06 band edges of a bulk crystal in our DFT code, 2 runs (6 atoms): 7 to 8 s each on 16 vCPUs (AMD EPYC).", "r²SCAN+rVV10 relaxation of a slab in our DFT code, 3 runs (72 to 177 atoms): 25 to 375 s each on 16 vCPUs (AMD EPYC, Intel Xeon).", "r²SCAN+rVV10 single point of a slab in our DFT code, 3 runs (72 to 177 atoms): 93 to 565 s each on 16 vCPUs (AMD EPYC, Intel Xeon).", "HSE06 band edges of HfO₂, at listed points and over the zone, in our DFT code (6 atoms): 7 s on 16 vCPUs (AMD EPYC).", "HSE06 band edges of BiOBr, at listed points and over the zone, in our DFT code (6 atoms): 13 s on 16 vCPUs (AMD EPYC).", "HSE06 band edges of BiOBr over the zone, without and with spin–orbit coupling, each started from r²SCAN, in our DFT code (6 atoms): 175 s on 16 vCPUs (Intel Xeon)."]}